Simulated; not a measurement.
{"series": "Ordered monolayers: R–SO₃H → RSO₃* + H*; bare α-Al₂O₃(1-102); 2.74 molecules per nm²", "what_changes": "the tail", "about": "These values are gathered from the members' own records, and the series may have further members that aren't given here. A pair of members is compared in the methods that have both. The methods disagree on it if two put it in opposite orders, each by more than any stated margin, and it's otherwise too close to tell if one is within that margin. Signs are counted likewise. A percentage is null where the mean size is within the margin. Agreement between methods doesn't show that they're right.", "quantities": [{"quantity": "the energy of the equation, per molecule, in eV", "methods_and_checks": ["Plane-wave PAW DFT in VASP 6.6.1, at 0 K with no vibrations. rev-vdW-DF2 relaxed the structures, and r²SCAN+rVV10, optB88-vdW and BEEF-vdW are single points on those. These calculations missed our marks against measured monolayers, as their changes of work function are off by 69 to 87%, mostly too negative, and their energies are unchecked. A second, harder search of 55 random layers found a packing over 0.1 eV lower for 3 of them, by up to 0.3 eV (16%). It moved their changes of work function, which depend strongly on the packing, by about 0.14 eV (12%) on average, and by up to 1.6 eV."], "members": [{"member": "R = butyl", "rev-vdW-DF2": -3.61, "r²SCAN+rVV10": -3.92, "optB88-vdW": -3.89, "BEEF-vdW": -3.16}, {"member": "R = phenyl", "rev-vdW-DF2": -3.64, "r²SCAN+rVV10": -3.95, "optB88-vdW": -3.93, "BEEF-vdW": -3.19}, {"member": "R = octyl", "rev-vdW-DF2": -3.89, "r²SCAN+rVV10": -4.19, "optB88-vdW": -4.31, "BEEF-vdW": -3.49}, {"member": "R = 1H,1H,2H,2H-perfluorodecyl", "rev-vdW-DF2": -4.0, "r²SCAN+rVV10": -4.47, "optB88-vdW": -4.62, "BEEF-vdW": -3.75}, {"member": "R = dodecyl", "rev-vdW-DF2": -4.17, "r²SCAN+rVV10": -4.48, "optB88-vdW": -4.73, "BEEF-vdW": -3.69}, {"member": "R = octadecyl", "rev-vdW-DF2": -4.69, "r²SCAN+rVV10": -4.98, "optB88-vdW": -5.44, "BEEF-vdW": -4.11}], "agreement": {"margin": 0.1, "all methods": {"on_each_member's_sign": {"agree": 6, "disagree": 0}, "on_each_pair's_order": {"agree": 13, "disagree": 0, "too_close_to_tell": 2}}, "r²SCAN+rVV10 against rev-vdW-DF2": {"on_each_member's_sign": {"agree": 6, "disagree": 0}, "on_each_pair's_order": {"agree": 13, "disagree": 0, "too_close_to_tell": 2}, "mean_difference": -0.332, "mean_absolute_difference_as_percent_of_the_mean_size": 8.3, "mean_absolute_difference_in_changes_between_members_as_percent_of_their_mean_size": 13.1}, "optB88-vdW against rev-vdW-DF2": {"on_each_member's_sign": {"agree": 6, "disagree": 0}, "on_each_pair's_order": {"agree": 14, "disagree": 0, "too_close_to_tell": 1}, "mean_difference": -0.487, "mean_absolute_difference_as_percent_of_the_mean_size": 12.2, "mean_absolute_difference_in_changes_between_members_as_percent_of_their_mean_size": 49.0}, "BEEF-vdW against rev-vdW-DF2": {"on_each_member's_sign": {"agree": 6, "disagree": 0}, "on_each_pair's_order": {"agree": 13, "disagree": 0, "too_close_to_tell": 2}, "mean_difference": 0.435, "mean_absolute_difference_as_percent_of_the_mean_size": 10.9, "mean_absolute_difference_in_changes_between_members_as_percent_of_their_mean_size": 26.6}}}, {"quantity": "the change of work function, in eV", "methods_and_checks": ["Plane-wave PAW DFT in VASP 6.6.1, at 0 K with no vibrations. rev-vdW-DF2 relaxed the structures, and r²SCAN+rVV10, optB88-vdW and BEEF-vdW are single points on those. These calculations missed our marks against measured monolayers, as their changes of work function are off by 69 to 87%, mostly too negative, and their energies are unchecked. A second, harder search of 55 random layers found a packing over 0.1 eV lower for 3 of them, by up to 0.3 eV (16%). It moved their changes of work function, which depend strongly on the packing, by about 0.14 eV (12%) on average, and by up to 1.6 eV."], "members": [{"member": "R = butyl", "rev-vdW-DF2": -0.35, "r²SCAN+rVV10": -0.3, "optB88-vdW": -0.34, "BEEF-vdW": -0.27}, {"member": "R = phenyl", "rev-vdW-DF2": -0.82, "r²SCAN+rVV10": -0.78, "optB88-vdW": -0.82, "BEEF-vdW": -0.74}, {"member": "R = octyl", "rev-vdW-DF2": -0.26, "r²SCAN+rVV10": -0.2, "optB88-vdW": -0.25, "BEEF-vdW": -0.19}, {"member": "R = 1H,1H,2H,2H-perfluorodecyl", "rev-vdW-DF2": 0.19, "r²SCAN+rVV10": 0.25, "optB88-vdW": 0.19, "BEEF-vdW": 0.28}, {"member": "R = dodecyl", "rev-vdW-DF2": -0.73, "r²SCAN+rVV10": -0.69, "optB88-vdW": -0.73, "BEEF-vdW": -0.66}, {"member": "R = octadecyl", "rev-vdW-DF2": -0.83, "r²SCAN+rVV10": -0.79, "optB88-vdW": -0.83, "BEEF-vdW": -0.75}], "agreement": {"margin": 0.3, "all methods": {"on_each_member's_sign": {"agree": 3, "disagree": 0, "too_close_to_tell": 3}, "on_each_pair's_order": {"agree": 11, "disagree": 0, "too_close_to_tell": 4}}, "r²SCAN+rVV10 against rev-vdW-DF2": {"on_each_member's_sign": {"agree": 3, "disagree": 0, "too_close_to_tell": 3}, "on_each_pair's_order": {"agree": 11, "disagree": 0, "too_close_to_tell": 4}, "mean_difference": 0.0483, "mean_absolute_difference_as_percent_of_the_mean_size": 9.1, "mean_absolute_difference_in_changes_between_members_as_percent_of_their_mean_size": 2.4}, "optB88-vdW against rev-vdW-DF2": {"on_each_member's_sign": {"agree": 4, "disagree": 0, "too_close_to_tell": 2}, "on_each_pair's_order": {"agree": 11, "disagree": 0, "too_close_to_tell": 4}, "mean_difference": 0.00333, "mean_absolute_difference_as_percent_of_the_mean_size": 0.6, "mean_absolute_difference_in_changes_between_members_as_percent_of_their_mean_size": 1.1}, "BEEF-vdW against rev-vdW-DF2": {"on_each_member's_sign": {"agree": 3, "disagree": 0, "too_close_to_tell": 3}, "on_each_pair's_order": {"agree": 11, "disagree": 0, "too_close_to_tell": 4}, "mean_difference": 0.0783, "mean_absolute_difference_as_percent_of_the_mean_size": 14.8, "mean_absolute_difference_in_changes_between_members_as_percent_of_their_mean_size": 1.8}}}]}